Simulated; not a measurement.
{"material": "I4₁/amd ScPO₄(110) on P-3m1 BaMg₂Bi₂(0001)", "family": "junctions of semiconductors and insulators", "design": {"substrate": "BaMg2Bi2", "film": "ScPO4", "fit": 1}, "method": "One abrupt interface between two stoichiometric slabs in vacuum, at 0 K, with the film strained to the substrate. Indices are on the axes of each space group's standard setting. Each crystal was relaxed beforehand in r²SCAN+rVV10 in VASP. The learned potential PET-MAD ranked its faces and endings, and with D3 chose the arrangement, and but for magnetic metals and some other magnets set the film's thinning and inner displacements and each slab's far face, which DFT holds as they are. r²SCAN+rVV10 in our DFT code (PAW, 480 eV, dipole correction) relaxed up to 6 Å on each side of the interface, and the same atoms of each slab alone, for up to three pairs of endings. The values are those of the pair with the highest work of separation less the cost of its two cuts, which is the potential's less what the bare slabs gain in DFT. Band edges are those of the unstrained bulk crystals in HSE06, plus any spin–orbit shift, lined up by the atoms' potentials in each slab's middle, and followed to the interface along any field there. The spin–orbit shifts of BaMg₂Bi₂ are HSE06's own, on that build. They're how far the whole zone's edges move, against the mean potential, when the coupling is turned on.", "check_against_measurements": {"summary": "The valence offsets were compared with published measurements on 103 pairs, whatever face was measured, and the conduction offsets on 40, many of them derived from measured gaps. They were 0.91 and 0.93 eV off (root mean square). Half of the valence offsets were within 0.38 eV, but 19 missed by over 1 eV, and the worst by 3.9 eV. Sorted afterwards, those with a face that is said to be made neutral by a partly filled plane, or with a warning of a field, did no better than predicting no change, and those with a gap of over 6 eV were about 1.2 eV off. The work and the dipole are unchecked. About a fifth of the library was added after this comparison: most of its magnets, ordered alloys and semimetals, every crystal of over 24 atoms, and those with Pr, Nd or a noble gas.", "properties": {"valence offset": {"bar": "missed, with a mean error in a change of 0.92 eV, against a bar of 0.35 and 1.76 for predicting no change", "least_change_taken_as_resolved": "0.95 eV"}, "conduction offset": {"bar": "missed, with a mean error in a change of 0.70 eV, against a bar of 0.35 and 1.42 for predicting no change", "least_change_taken_as_resolved": "0.95 eV"}}}, "warnings": ["Nothing tests how far the two crystals would react in time, or whether this interface could be grown. Other faces, endings or oxygen contents can give very different values."], "caution": "Some of these results are doubtful; see the notes after them.", "substrate": {"formula": "BaMg2Bi2", "space_group": "P-3m1", "lattice_lengths_A": [4.86, 4.86, 8.248], "face": "(0001)", "cells_in_the_ending": 1, "outer_planes_before_relaxing": "Mg, Bi at 0.9 Å", "on_the_relaxed_bare_face": "each element's outermost atom lies at a depth of 0.0 Å for Mg, 0.6 Å for Bi and 2.9 Å for Ba", "hse06_gap_eV": 0.49, "r2scan_rvv10_gap_without_spin_orbit_coupling_eV": 1.05, "spin_orbit_coupling_included": true, "bare_ionisation_energy_eV": 3.5, "bare_electron_affinity_eV": 3.02}, "film": {"formula": "ScPO4", "space_group": "I4_1/amd", "lattice_lengths_A": [6.562, 6.562, 5.797], "face": "(110)", "cells_in_the_ending": 1, "outer_planes_before_relaxing": "O₂, ScP at 0.8 Å, O₂ at 1.7 Å, O₂ at 2.3 Å", "on_the_relaxed_bare_face": "each element's outermost atom lies at a depth of 0.0 Å for O, 0.8 Å for P and 1.0 Å for Sc", "note": "The lattice lengths are the unstrained crystal's, and the bare levels the strained film's.", "hse06_gap_eV": 6.7, "r2scan_rvv10_gap_without_spin_orbit_coupling_eV": 5.22, "spin_orbit_coupling_included": false, "bare_ionisation_energy_eV": 9.44, "bare_electron_affinity_eV": 2.74}, "fit": "3 cells of ScPO₄(110) on 4 of BaMg₂Bi₂(0001), with [1-13] along [11-20], in 81.8 Å² and 204 atoms; the film is strained by +4.8% and −3.2% in the plane and −0.8% along its normal", "values": {"valence_offset_eV": -5.93, "conduction_offset_eV": 0.28, "work_of_separation_J_per_m2": 0.46, "shortest_distance_across_A": 2.05, "interface_dipole_eV": 0.01, "alignment": "straddling (type I), with the lower conduction edge in BaMg₂Bi₂ and the higher valence edge in BaMg₂Bi₂"}, "standard_errors": {}, "definitions": {"valence_offset_eV": "The film's valence edge less the substrate's.", "conduction_offset_eV": "The film's conduction edge less the substrate's.", "work_of_separation_J_per_m2": "The energy to part the interface into two relaxed slabs, with the film still strained.", "shortest_distance_across_A": "The shortest distance between an atom of the substrate and one of the film.", "interface_dipole_eV": "How far joining raises the film's levels against the substrate's, from where a common vacuum level puts them."}, "search": ["the learned potential PET-MAD, with D3's dispersion, relaxed 32 placings, and has a work of separation of 0.62 J/m² for this one", "BaMg₂Bi₂ ends, before relaxing and in one cell of its face, in Mg, Bi at 0.9 Å", "ScPO₄ ends, before relaxing and in one cell of its face, in O₂, ScP at 0.8 Å, O₂ at 1.7 Å, O₂ at 2.3 Å"], "other_endings": [], "bonding": "shortest distance across 2.05 Å (O–Mg, the film's atom first); contacts within 1.17 times their covalent radii and 0.7 Å of both atoms' shortest: O–Mg 3.7 per nm² at 2.05–2.11 Å, Sc–Bi 1.2 per nm² at 3.30 Å", "structure": {"cell_A": [[9.721, 0.0, 0.0], [-4.86, 8.419, 0.0], [0.0, 0.0, 56.0]], "symbols": "Mg Bi Ba Bi Mg Mg Bi Ba Bi Mg Mg Bi Ba Bi Mg Mg Bi Ba Bi Mg Mg Bi Ba Bi Mg Mg Bi Ba Bi Mg Mg Bi Ba Bi Mg Mg Bi Ba Bi Mg Mg Bi Ba Bi Mg Mg Bi Ba Bi Mg Mg Bi Ba Bi Mg Mg Bi Ba Bi Mg O O Sc P O O O O Sc P O O O O Sc P O O O O Sc P O O O O Sc P O O O O Sc P O O O O Sc P O O O O Sc P O O O O Sc P O O O O Sc P O O O O Sc P O O O O Sc P O O O O Sc P O O O O Sc P O O O O Sc P O O O O Sc P O O O O Sc P O O O O Sc P O O O O Sc P O O O O Sc P O O O O Sc P O O O O Sc P O O O O Sc P O O O O Sc P O O", "substrate_atoms": 60, "positions_from_the_learned_potential_A": [[2.43, 1.41, 6.77], [-0.0, 2.81, 7.32], [0.0, 0.0, 9.62], [2.43, 1.4, 11.82], [0.0, 2.81, 12.76], [2.43, 1.4, 14.77], [0.0, 2.81, 15.7], [0.0, 0.0, 17.89], [2.43, 1.4, 20.07], [0.0, 2.81, 21.0], [2.43, 1.4, 23.02], [0.0, 2.81, 23.95], [0.01, 0.06, 26.16], [2.49, 1.24, 28.29], [0.54, 2.57, 29.82], [-0.0, 5.61, 6.77], [-2.43, 7.02, 7.32], [-2.43, 4.21, 9.62], [0.0, 5.61, 11.82], [-2.43, 7.02, 12.76], [0.0, 5.61, 14.77], [-2.43, 7.02, 15.7], [-2.43, 4.21, 17.89], [0.0, 5.61, 20.07], [-2.43, 7.02, 21.0], [0.0, 5.61, 23.02], [-2.43, 7.02, 23.95], [-2.37, 4.26, 26.24], [0.07, 5.33, 28.83], [-2.46, 6.89, 29.17], [7.29, 1.41, 6.77], [4.86, 2.81, 7.32], [4.86, 0.0, 9.62], [7.29, 1.4, 11.82], [4.86, 2.81, 12.76], [7.29, 1.4, 14.77], [4.86, 2.81, 15.7], [4.86, 0.0, 17.89], [7.29, 1.4, 20.07], [4.86, 2.81, 21.0], [7.29, 1.4, 23.02], [4.86, 2.81, 23.95], [-0.0, 8.37, 26.23], [7.31, 1.5, 28.15], [4.77, 2.92, 29.02], [4.86, 5.61, 6.77], [2.43, 7.02, 7.32], [2.43, 4.21, 9.62], [4.86, 5.61, 11.82], [2.43, 7.02, 12.76], [4.86, 5.61, 14.77], [2.43, 7.02, 15.7], [2.43, 4.21, 17.89], [4.86, 5.61, 20.07], [2.43, 7.02, 21.0], [4.86, 5.61, 23.02], [2.43, 7.02, 23.95], [2.39, 4.14, 26.22], [4.83, 5.68, 28.13], [2.42, 7.11, 28.84], [4.6, 6.81, 49.23], [1.99, 1.15, 49.23], [5.73, 5.38, 48.16], [3.29, 1.17, 48.44], [3.58, 5.52, 47.55], [3.01, 2.43, 47.54], [5.35, 3.8, 46.83], [1.24, 4.15, 46.83], [3.3, 3.98, 46.05], [5.73, 2.57, 45.99], [4.47, 2.33, 45.16], [2.12, 5.62, 45.16], [2.11, 2.84, 44.56], [4.47, 5.12, 44.56], [3.3, 1.17, 43.72], [5.72, 5.38, 43.71], [1.29, 1.37, 42.87], [5.3, 6.58, 42.86], [2.87, 5.18, 42.26], [3.72, 2.77, 42.26], [5.73, 2.57, 41.41], [3.3, 3.98, 41.42], [2.04, 3.69, 40.58], [4.55, 4.26, 40.58], [4.55, 7.07, 39.94], [2.04, 0.89, 39.94], [5.73, 5.38, 39.11], [3.29, 1.17, 39.11], [3.72, 5.58, 38.26], [2.87, 2.37, 38.26], [5.3, 3.78, 37.66], [1.29, 4.17, 37.65], [3.3, 3.98, 36.81], [5.73, 2.57, 36.81], [4.48, 2.3, 35.95], [2.12, 5.64, 35.95], [2.11, 2.85, 35.35], [4.44, 5.1, 35.23], [3.29, 1.17, 34.6], [5.71, 5.36, 34.42], [1.24, 1.42, 33.64], [5.3, 6.57, 33.56], [2.99, 5.14, 32.51], [3.62, 2.7, 33.07], [5.71, 2.46, 32.45], [3.2, 3.71, 31.95], [1.85, 3.43, 31.29], [4.46, 3.5, 31.03], [-0.26, 4.0, 49.23], [1.99, 6.76, 49.23], [0.86, 2.57, 48.16], [3.29, 6.78, 48.44], [-1.28, 2.71, 47.55], [3.01, 8.04, 47.54], [0.49, 0.99, 46.83], [6.1, 1.34, 46.83], [8.16, 1.17, 46.05], [-4.0, 8.19, 45.99], [4.47, 7.95, 45.16], [6.98, 2.82, 45.16], [6.97, 0.03, 44.56], [-0.39, 2.31, 44.56], [3.3, 6.78, 43.72], [0.86, 2.57, 43.71], [1.29, 6.98, 42.87], [0.44, 3.78, 42.86], [7.73, 2.38, 42.26], [3.72, 8.38, 42.26], [-3.99, 8.18, 41.41], [8.16, 1.17, 41.42], [6.9, 0.89, 40.58], [-0.31, 1.46, 40.58], [-0.31, 4.26, 39.94], [2.04, 6.5, 39.94], [0.87, 2.57, 39.11], [3.29, 6.78, 39.11], [-1.14, 2.77, 38.26], [2.87, 7.99, 38.26], [0.44, 0.97, 37.66], [6.15, 1.37, 37.65], [8.16, 1.17, 36.81], [-3.99, 8.19, 36.81], [4.5, 7.92, 35.92], [6.96, 2.84, 35.92], [2.13, 8.41, 35.32], [-0.39, 2.37, 35.32], [3.3, 6.78, 34.52], [0.87, 2.64, 34.5], [1.32, 6.88, 33.67], [0.49, 3.86, 33.64], [7.86, 2.45, 32.98], [3.67, 8.36, 32.96], [-3.97, 8.25, 32.41], [8.15, 1.19, 32.11], [6.83, 1.05, 31.37], [-0.28, 1.33, 31.26], [4.6, 1.19, 49.23], [6.85, 3.96, 49.23], [0.86, 8.19, 48.16], [-1.57, 3.98, 48.44], [-1.28, 8.32, 47.55], [-1.85, 5.24, 47.54], [0.49, 6.6, 46.83], [-3.62, 6.96, 46.83], [-1.56, 6.78, 46.05], [0.87, 5.38, 45.99], [-0.39, 5.14, 45.16], [2.12, 0.01, 45.16], [-2.75, 5.64, 44.56], [-0.39, 7.93, 44.56], [-1.56, 3.98, 43.72], [0.86, 8.18, 43.71], [6.15, 4.17, 42.87], [5.3, 0.97, 42.86], [-1.99, 7.99, 42.26], [-1.14, 5.58, 42.26], [0.87, 5.38, 41.41], [-1.56, 6.78, 41.42], [-2.82, 6.5, 40.58], [-0.31, 7.07, 40.58], [4.55, 1.46, 39.94], [6.9, 3.69, 39.94], [0.87, 8.19, 39.11], [-1.57, 3.98, 39.11], [-1.14, 8.38, 38.26], [-1.99, 5.18, 38.26], [0.44, 6.59, 37.66], [-3.57, 6.98, 37.65], [-1.56, 6.78, 36.81], [0.87, 5.38, 36.81], [-0.38, 5.12, 35.94], [2.11, 0.04, 35.95], [-2.77, 5.64, 35.26], [-0.37, 7.87, 35.35], [-1.54, 4.01, 34.5], [0.88, 8.1, 34.51], [6.11, 4.17, 33.55], [5.32, 0.9, 33.67], [-1.98, 8.01, 33.16], [-1.25, 5.55, 32.83], [0.84, 5.39, 32.11], [-1.49, 6.93, 32.16], [-2.72, 6.95, 31.2], [-0.16, 7.23, 31.52]], "relaxed_positions_A": [[2.43, 1.41, 6.77], [-0.0, 2.81, 7.32], [0.0, 0.0, 9.62], [2.43, 1.4, 11.82], [0.0, 2.81, 12.76], [2.43, 1.4, 14.77], [0.0, 2.81, 15.7], [0.0, 0.0, 17.89], [2.43, 1.4, 20.07], [0.0, 2.81, 21.0], [2.43, 1.4, 23.02], [0.0, 2.81, 23.95], [-0.0, 0.08, 26.12], [2.51, 1.26, 28.47], [0.07, 2.39, 29.45], [-0.0, 5.61, 6.77], [-2.43, 7.02, 7.32], [-2.43, 4.21, 9.62], [0.0, 5.61, 11.82], [-2.43, 7.02, 12.76], [0.0, 5.61, 14.77], [-2.43, 7.02, 15.7], [-2.43, 4.21, 17.89], [0.0, 5.61, 20.07], [-2.43, 7.02, 21.0], [0.0, 5.61, 23.02], [-2.43, 7.02, 23.95], [-2.43, 4.27, 26.15], [0.09, 5.31, 28.85], [-2.42, 6.88, 29.17], [7.29, 1.41, 6.77], [4.86, 2.81, 7.32], [4.86, 0.0, 9.62], [7.29, 1.4, 11.82], [4.86, 2.81, 12.76], [7.29, 1.4, 14.77], [4.86, 2.81, 15.7], [4.86, 0.0, 17.89], [7.29, 1.4, 20.07], [4.86, 2.81, 21.0], [7.29, 1.4, 23.02], [4.86, 2.81, 23.95], [-0.02, 8.42, 26.13], [7.19, 1.56, 28.22], [4.74, 3.03, 29.09], [4.86, 5.61, 6.77], [2.43, 7.02, 7.32], [2.43, 4.21, 9.62], [4.86, 5.61, 11.82], [2.43, 7.02, 12.76], [4.86, 5.61, 14.77], [2.43, 7.02, 15.7], [2.43, 4.21, 17.89], [4.86, 5.61, 20.07], [2.43, 7.02, 21.0], [4.86, 5.61, 23.02], [2.43, 7.02, 23.95], [2.4, 4.15, 26.18], [4.77, 5.78, 28.28], [2.35, 7.19, 28.95], [4.62, 6.77, 49.17], [2.0, 1.11, 49.17], [5.74, 5.34, 48.1], [3.31, 1.13, 48.38], [3.6, 5.48, 47.49], [3.03, 2.39, 47.48], [5.36, 3.76, 46.77], [1.26, 4.11, 46.77], [3.31, 3.94, 45.99], [5.74, 2.54, 45.93], [4.49, 2.3, 45.1], [2.14, 5.59, 45.1], [2.13, 2.8, 44.5], [4.49, 5.08, 44.5], [3.31, 1.13, 43.66], [5.74, 5.34, 43.65], [1.31, 1.33, 42.81], [5.31, 6.55, 42.8], [2.88, 5.14, 42.2], [3.74, 2.73, 42.2], [5.74, 2.53, 41.35], [3.31, 3.94, 41.36], [2.06, 3.66, 40.52], [4.56, 4.22, 40.52], [4.56, 7.03, 39.88], [2.06, 0.85, 39.88], [5.74, 5.34, 39.05], [3.31, 1.13, 39.05], [3.74, 5.54, 38.2], [2.88, 2.34, 38.2], [5.31, 3.74, 37.6], [1.31, 4.14, 37.59], [3.31, 3.94, 36.75], [5.74, 2.54, 36.75], [4.48, 2.27, 35.92], [2.14, 5.6, 35.91], [2.12, 2.8, 35.34], [4.48, 5.08, 35.24], [3.3, 1.13, 34.51], [5.74, 5.35, 34.41], [1.27, 1.37, 33.62], [5.35, 6.56, 33.56], [3.06, 5.18, 32.68], [3.66, 2.69, 33.07], [5.73, 2.44, 32.38], [3.25, 3.78, 32.01], [1.92, 3.57, 31.32], [4.52, 3.62, 31.11], [-0.24, 3.96, 49.17], [2.0, 6.73, 49.17], [0.88, 2.54, 48.1], [3.31, 6.74, 48.38], [-1.27, 2.67, 47.49], [3.03, 8.01, 47.48], [0.5, 0.95, 46.77], [6.12, 1.31, 46.77], [8.17, 1.13, 45.99], [-3.98, 8.15, 45.93], [4.49, 7.91, 45.1], [7.0, 2.78, 45.1], [6.99, -0.01, 44.5], [-0.37, 2.28, 44.5], [3.31, 6.75, 43.66], [0.88, 2.53, 43.65], [1.31, 6.94, 42.81], [0.45, 3.74, 42.8], [7.74, 2.34, 42.2], [3.74, 8.34, 42.2], [-3.98, 8.15, 41.35], [8.17, 1.13, 41.36], [6.92, 0.85, 40.52], [-0.3, 1.42, 40.52], [-0.3, 4.23, 39.88], [2.06, 6.46, 39.88], [0.88, 2.54, 39.05], [3.31, 6.74, 39.05], [-1.12, 2.73, 38.2], [2.88, 7.95, 38.2], [0.45, 0.94, 37.6], [6.17, 1.33, 37.59], [8.17, 1.13, 36.75], [-3.98, 8.15, 36.75], [4.5, 7.88, 35.89], [6.98, 2.8, 35.89], [2.16, 8.38, 35.31], [-0.39, 2.31, 35.29], [3.32, 6.72, 34.39], [0.88, 2.58, 34.47], [1.33, 6.88, 33.65], [0.5, 3.81, 33.64], [7.85, 2.41, 32.96], [3.73, 8.33, 32.96], [-3.94, 8.22, 32.26], [8.15, 1.14, 32.11], [6.81, 0.93, 31.43], [-0.31, 1.31, 31.23], [4.62, 1.16, 49.17], [6.86, 3.92, 49.17], [0.88, 8.15, 48.1], [-1.55, 3.94, 48.38], [-1.27, 8.28, 47.49], [-1.84, 5.2, 47.48], [0.5, 6.57, 46.77], [-3.6, 6.92, 46.77], [-1.55, 6.74, 45.99], [0.88, 5.34, 45.93], [-0.37, 5.1, 45.1], [2.14, -0.03, 45.1], [-2.73, 5.61, 44.5], [-0.37, 7.89, 44.5], [-1.55, 3.94, 43.66], [0.88, 8.15, 43.65], [6.17, 4.13, 42.81], [5.31, 0.93, 42.8], [-1.98, 7.95, 42.2], [-1.12, 5.54, 42.2], [0.88, 5.34, 41.35], [-1.55, 6.75, 41.36], [-2.8, 6.46, 40.52], [-0.3, 7.03, 40.52], [4.56, 1.42, 39.88], [6.92, 3.65, 39.88], [0.88, 8.15, 39.05], [-1.55, 3.94, 39.05], [-1.12, 8.34, 38.2], [-1.98, 5.14, 38.2], [0.45, 6.55, 37.6], [-3.55, 6.94, 37.59], [-1.55, 6.74, 36.75], [0.88, 5.34, 36.75], [-0.38, 5.08, 35.92], [2.14, -0.0, 35.92], [-2.73, 5.6, 35.26], [-0.36, 7.84, 35.34], [-1.53, 3.98, 34.41], [0.89, 8.08, 34.49], [6.14, 4.13, 33.57], [5.32, 0.9, 33.69], [-1.97, 7.98, 33.11], [-1.21, 5.5, 32.86], [0.88, 5.34, 32.05], [-1.47, 6.87, 32.15], [-2.7, 6.82, 31.2], [-0.14, 7.18, 31.51]], "largest_force_eV_per_A": 0.048}, "notes_on_the_results": {"warnings": ["The comparison with measurements had no search of the whole zone, and took every spin–orbit shift from r²SCAN, so it doesn't test how the edges of BaMg₂Bi₂ are found here."]}, "run_times": ["structure search with the learned potential PET-MAD and D3 (204 atoms): 574 s on 16 vCPUs (AMD EPYC).", "r²SCAN+rVV10 potentials and edges of a bulk crystal in our DFT code, 2 runs (5 to 12 atoms): 4 to 5 s each on 16 vCPUs (AMD EPYC).", "HSE06 band edges of a bulk crystal in our DFT code, 2 runs (5 to 12 atoms): 9 to 14 s each on 16 vCPUs (AMD EPYC).", "r²SCAN+rVV10 relaxation of a slab in our DFT code, 3 runs (60 to 204 atoms): 40 to 611 s each on 16 vCPUs (Intel Xeon).", "r²SCAN+rVV10 single point of a slab in our DFT code (204 atoms): 285 s on 60 vCPUs (AMD EPYC).", "r²SCAN+rVV10 single point of a slab in our DFT code, 2 runs (60 to 144 atoms): 50 to 118 s each on 16 vCPUs (AMD EPYC).", "HSE06 band edges of BaMg₂Bi₂, at listed points and over the zone, in our DFT code (5 atoms): 14 s on 16 vCPUs (Intel Xeon).", "HSE06 band edges of BaMg₂Bi₂ over the zone, without and with spin–orbit coupling, each started from r²SCAN, in our DFT code (5 atoms): 392 s on 16 vCPUs (Intel Xeon).", "HSE06 band edges of ScPO₄, at listed points and over the zone, in our DFT code (12 atoms): 13 s on 16 vCPUs (AMD EPYC)."]}